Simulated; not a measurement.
{"material": "P4₂/mnm MoO₂(100) on Pnnm RuAs₂(010)", "family": "metals on semiconductors and insulators", "design": {"substrate": "RuAs2", "film": "MoO2 P4_2/mnm", "fit": 1}, "method": "One abrupt interface between two stoichiometric slabs in vacuum, at 0 K, with the film strained to the substrate. Indices are on the axes of each space group's standard setting. Each crystal was relaxed beforehand in r²SCAN+rVV10 in VASP. The learned potential PET-MAD ranked its faces and endings, and with D3 chose the arrangement, and but for magnetic metals and some other magnets set the film's thinning and inner displacements and each slab's far face, which DFT holds as they are. r²SCAN+rVV10 in our DFT code (PAW, 480 eV, dipole correction) relaxed up to 6 Å on each side of the interface, and the same atoms of each slab alone, for up to three pairs of endings. The values are those of the pair with the highest work of separation less the cost of its two cuts, which is the potential's less what the bare slabs gain in DFT. Band edges are those of the unstrained bulk crystals in HSE06, plus any spin–orbit shift from r²SCAN in VASP, lined up by the atoms' potentials in each slab's middle, and followed to the interface along any field there.", "check_against_measurements": {"summary": "The barriers were compared with published measurements on 249 pairs, whatever face was measured and with a pair's two barriers related by its measured gap, and were 0.45 eV off for electrons and 0.53 for holes (root mean square), with the largest misses on wide gaps. Their differences between two substrates under one metal beat predicting none, though for electrons only narrowly without the gaps of over 5 eV, but those between two metals on one substrate didn't: they were 0.44 eV off against 0.38, though 70% of those measured at 0.2 eV or more had the right sign. The works were compared with those of 62 pairs, mostly from liquid drops on ceramics or glass and then raised by 28% (the median by which the solid metals' calculated surface energies exceed their liquids' measured surface tensions), and were 0.76 J/m² too high on average, most of all on nitrides, SiC and diamond, and their differences were worse than predicting none (1.04 against 0.54 J/m²). The dipole is unchecked. Where two metals' barriers were calculated to differ by 0.65 eV or more, the measured difference was typically a third of that, so a ranking of metals is the calculation's, and may not hold in real contacts. The 25 electron barriers that were calculated at 0.6 eV or less, with 1.5 eV or more for holes, were 0.5 eV too low on average. About a fifth of the library was added after this comparison: most of its magnets, ordered alloys and semimetals, every crystal of over 24 atoms, and those with Pr, Nd or a noble gas. Eleven electron barriers with those metals, seven of them Cr's, were then 0.77 eV off, or 0.43 without Cr on BN, which was 2.2 eV too low. Three more were stopped unfinished.", "properties": {"electron barrier": {"bar": "missed, with an error in a change of substrate of 0.63 eV, against a bar of 0.40 and 1.31 for predicting no change", "least_change_taken_as_resolved": "0.65 eV"}, "hole barrier": {"bar": "missed, with an error in a change of substrate of 0.80 eV, against a bar of 0.40 and 1.71 for predicting no change", "least_change_taken_as_resolved": "0.8 eV"}}, "failed": {"a barrier's change between two metals on one substrate": "an error of 0.44 eV, against a bar of 0.40 and 0.38 for predicting no change", "work of separation": "an error in a change of 1.04 J/m², against a bar of 0.45 and 0.54 for predicting no change"}}, "known_limit": "Against measurements of liquid metals on crystals with a gap, this method's works of separation did worse than predicting no change. They are those of ideal, clean faces, and can be many times the measured ones, above all on diamond, SiC and nitrides.", "warnings": ["MoO₂ is taken to have no magnetic order, and so has no spin here, whether or not r²SCAN would give it a moment.", "Nothing tests how far the two crystals would react in time, or whether this interface could be grown. Other faces, endings or oxygen contents can give very different values."], "caution": "Some of these results are doubtful; see the notes after them.", "substrate": {"formula": "RuAs2", "space_group": "Pnnm", "lattice_lengths_A": [5.427, 6.193, 2.992], "face": "(010)", "cells_in_the_ending": 1, "outer_planes_before_relaxing": "As, Ru at 0.8 Å, As at 1.7 Å", "on_the_relaxed_bare_face": "each element's outermost atom lies at a depth of 0.0 Å for As and 1.0 Å for Ru", "hse06_gap_eV": 1.0, "r2scan_rvv10_gap_without_spin_orbit_coupling_eV": 0.62, "spin_orbit_coupling_included": true, "bare_ionisation_energy_eV": 5.89, "bare_electron_affinity_eV": 4.89}, "film": {"formula": "MoO2", "space_group": "P4_2/mnm", "lattice_lengths_A": [4.912, 4.912, 2.706], "face": "(100)", "cells_in_the_ending": 1, "outer_planes_before_relaxing": "O, Mo at 1.1 Å, O at 2.1 Å, O at 2.5 Å", "on_the_relaxed_bare_face": "each element's outermost atom lies at a depth of 0.0 Å for O and 1.3 Å for Mo", "note": "The lattice lengths are the unstrained crystal's, and the bare levels the strained film's.", "bare_work_function_eV": 6.29}, "fit": "6 cells of MoO₂(100) on 5 of RuAs₂(010), with [001] along [100], in 81.2 Å² and 210 atoms; the film is strained by +1.5% and +0.3% in the plane and −1.5% along its normal", "values": {"electron_barrier_eV": -0.03, "hole_barrier_eV": 1.03, "work_of_separation_J_per_m2": 0.76, "shortest_distance_across_A": 1.8, "interface_dipole_eV": 1.43}, "standard_errors": {"electron_barrier_eV": 0.2, "hole_barrier_eV": 0.2, "interface_dipole_eV": 0.2}, "definitions": {"electron_barrier_eV": "The substrate's conduction edge less the Fermi level.", "hole_barrier_eV": "The Fermi level less the substrate's valence edge.", "work_of_separation_J_per_m2": "The energy to part the interface into two relaxed slabs, with the film still strained.", "shortest_distance_across_A": "The shortest distance between an atom of the substrate and one of the film.", "interface_dipole_eV": "How far joining raises the film's levels against the substrate's, from where a common vacuum level puts them.", "standard_errors": "Rough allowances for tied endings, a field in a slab, charge in r²SCAN's bands or a semimetal's gap on the k-mesh. They aren't statistical, and leave out the method's own error."}, "search": ["the learned potential PET-MAD, with D3's dispersion, relaxed 32 placings, and has a work of separation of 0.72 J/m² for this one", "RuAs₂ ends, before relaxing and in one cell of its face, in As, Ru at 0.8 Å, As at 1.7 Å", "MoO₂ ends, before relaxing and in one cell of its face, in O, Mo at 1.1 Å, O at 2.1 Å, O at 2.5 Å"], "other_endings": [], "bonding": "shortest distance across 1.80 Å (O–As, the film's atom first); contacts within 1.17 times their covalent radii and 0.7 Å of both atoms' shortest: O–As 3.7 per nm² at 1.80–1.85 Å, O–Ru 3.7 per nm² at 2.24–2.32 Å, Mo–As 4.9 per nm² at 2.71–3.13 Å", "structure": {"cell_A": [[0.0, 5.427, 0.0], [-14.958, 0.0, 0.0], [0.0, 0.0, 50.4]], "symbols": "As Ru As As Ru As As Ru As As Ru As As Ru As As Ru As As Ru As As Ru As As Ru As As Ru As As Ru As As Ru As As Ru As As Ru As As Ru As As Ru As As Ru As As Ru As As Ru As As Ru As As Ru As As Ru As As Ru As As Ru As As Ru As As Ru As As Ru As As Ru As As Ru As As Ru As As Ru As As Ru As As Ru As As Ru As As Ru As As Ru As As Ru As As Ru As As Ru As As Ru As O Mo O O Mo O O Mo O O Mo O O Mo O O Mo O O Mo O O Mo O O Mo O O Mo O O Mo O O Mo O O Mo O O Mo O O Mo O O Mo O O Mo O O Mo O O Mo O O Mo O O Mo O O Mo O O Mo O O Mo O O Mo O O Mo O O Mo O O Mo O O Mo O O Mo O", "substrate_atoms": 120, "positions_from_the_learned_potential_A": [[-11.96, 4.52, 6.83], [-10.47, 2.79, 7.78], [-11.96, 0.96, 8.49], [-10.46, 3.65, 9.96], [-11.96, 0.01, 10.77], [-10.46, 1.77, 11.6], [-11.97, 4.5, 13.03], [-10.47, 2.71, 13.86], [-11.97, 0.93, 14.68], [-10.47, 3.64, 16.13], [-11.97, 0.0, 16.95], [-10.47, 1.79, 17.78], [-11.97, 4.5, 19.22], [-10.47, 2.71, 20.05], [-11.97, 0.93, 20.88], [-10.47, 3.64, 22.32], [-11.97, 0.0, 23.15], [-10.47, 1.79, 23.97], [-11.97, 4.47, 25.37], [-10.47, 2.72, 26.23], [-11.97, 0.92, 27.0], [-10.49, 3.77, 28.41], [-12.0, 0.04, 29.2], [-10.51, 1.79, 29.86], [-8.97, 4.52, 6.83], [-7.48, 2.79, 7.78], [-8.97, 0.96, 8.49], [-7.47, 3.65, 9.96], [-8.97, 0.01, 10.77], [-7.47, 1.77, 11.6], [-8.98, 4.5, 13.03], [-7.48, 2.71, 13.86], [-8.98, 0.93, 14.68], [-7.48, 3.64, 16.13], [-8.98, 0.0, 16.95], [-7.48, 1.79, 17.78], [-8.98, 4.5, 19.22], [-7.48, 2.71, 20.05], [-8.98, 0.93, 20.88], [-7.48, 3.64, 22.32], [-8.98, 0.0, 23.15], [-7.48, 1.79, 23.97], [-8.98, 4.5, 25.39], [-7.5, 2.72, 26.23], [-8.96, 0.91, 27.04], [-7.53, 3.63, 28.52], [-8.98, 0.04, 29.27], [-7.55, 1.86, 30.26], [-5.98, 4.52, 6.83], [-4.49, 2.79, 7.78], [-5.98, 0.96, 8.49], [-4.48, 3.65, 9.96], [-5.98, 0.01, 10.77], [-4.48, 1.77, 11.6], [-5.98, 4.5, 13.03], [-4.49, 2.71, 13.86], [-5.98, 0.93, 14.68], [-4.49, 3.64, 16.13], [-5.98, 0.0, 16.95], [-4.49, 1.79, 17.78], [-5.98, 4.5, 19.22], [-4.49, 2.71, 20.05], [-5.98, 0.93, 20.88], [-4.49, 3.64, 22.32], [-5.98, 0.0, 23.15], [-4.49, 1.79, 23.97], [-6.0, 4.48, 25.38], [-4.49, 2.73, 26.24], [-6.02, 0.93, 27.0], [-4.56, 3.83, 28.39], [-6.11, 0.08, 29.21], [-4.6, 1.82, 29.74], [-2.99, 4.52, 6.83], [-1.5, 2.79, 7.78], [-2.98, 0.96, 8.49], [-1.49, 3.65, 9.96], [-2.99, 0.01, 10.77], [-1.49, 1.77, 11.6], [-2.99, 4.5, 13.03], [-1.5, 2.71, 13.86], [-2.99, 0.93, 14.68], [-1.5, 3.64, 16.13], [-2.99, 0.0, 16.95], [-1.5, 1.79, 17.78], [-2.99, 4.5, 19.22], [-1.5, 2.71, 20.05], [-2.99, 0.93, 20.88], [-1.5, 3.64, 22.32], [-2.99, 0.0, 23.15], [-1.5, 1.79, 23.97], [-2.98, 4.5, 25.41], [-1.49, 2.72, 26.28], [-2.96, 0.92, 27.08], [-1.46, 3.72, 28.55], [-3.04, 0.05, 29.33], [-1.35, 1.75, 30.06], [-14.96, 4.52, 6.83], [-13.46, 2.79, 7.78], [-14.95, 0.96, 8.49], [-13.46, 3.65, 9.96], [-14.95, 0.01, 10.77], [-13.46, 1.77, 11.6], [0.0, 4.5, 13.03], [-13.46, 2.71, 13.86], [0.0, 0.93, 14.68], [-13.46, 3.64, 16.13], [0.0, 0.0, 16.95], [-13.46, 1.79, 17.78], [0.0, 4.5, 19.22], [-13.46, 2.71, 20.05], [0.0, 0.93, 20.88], [-13.46, 3.64, 22.32], [0.0, 0.0, 23.15], [-13.46, 1.79, 23.97], [-0.0, 4.5, 25.41], [-13.46, 2.71, 26.23], [-14.94, 0.91, 27.07], [-13.43, 3.66, 28.45], [-14.85, 0.02, 29.3], [-13.32, 1.88, 30.16], [-3.83, 2.03, 43.57], [-3.97, 0.67, 42.23], [-0.14, 2.03, 41.36], [-2.55, 0.67, 41.03], [-1.52, 2.03, 39.84], [-0.44, 0.67, 38.83], [-2.94, 2.03, 38.57], [-3.99, 0.67, 37.46], [-0.07, 2.04, 36.42], [-2.48, 0.68, 36.13], [-1.48, 2.16, 35.13], [-0.46, 0.69, 34.12], [-2.98, 2.11, 33.75], [-3.98, 0.62, 32.88], [-0.74, 1.98, 31.81], [-13.8, 2.03, 43.57], [-13.94, 0.67, 42.23], [-10.11, 2.03, 41.36], [-12.52, 0.67, 41.03], [-11.49, 2.03, 39.84], [-10.41, 0.67, 38.83], [-12.91, 2.03, 38.57], [-13.97, 0.67, 37.46], [-10.06, 2.04, 36.38], [-12.52, 0.65, 35.99], [-11.48, 2.15, 35.03], [-10.47, 0.66, 33.99], [-12.91, 1.97, 33.54], [-14.2, 0.72, 32.7], [-10.38, 2.02, 31.66], [-8.81, 2.03, 43.57], [-8.96, 0.67, 42.23], [-5.12, 2.03, 41.36], [-7.54, 0.67, 41.03], [-6.51, 2.03, 39.84], [-5.43, 0.67, 38.83], [-7.93, 2.03, 38.57], [-8.98, 0.67, 37.46], [-5.03, 2.04, 36.37], [-7.51, 0.68, 36.06], [-6.46, 2.15, 35.08], [-5.51, 0.63, 33.97], [-7.88, 1.99, 33.65], [-9.08, 0.74, 32.72], [-4.5, 2.09, 31.57], [-3.83, 4.74, 43.57], [-3.97, 3.39, 42.23], [-0.14, 4.74, 41.36], [-2.55, 3.39, 41.03], [-1.52, 4.74, 39.84], [-0.44, 3.38, 38.83], [-2.94, 4.74, 38.57], [-3.99, 3.39, 37.46], [-0.04, 4.75, 36.44], [-2.56, 3.4, 36.21], [-1.42, 4.62, 35.16], [-0.37, 3.38, 33.97], [-2.81, 4.8, 33.8], [-3.92, 3.59, 32.77], [-14.65, 4.76, 31.38], [-13.8, 4.74, 43.57], [-13.94, 3.39, 42.23], [-10.11, 4.74, 41.36], [-12.52, 3.39, 41.03], [-11.49, 4.74, 39.84], [-10.41, 3.38, 38.83], [-12.91, 4.74, 38.57], [-13.97, 3.39, 37.46], [-10.07, 4.72, 36.36], [-12.61, 3.39, 36.09], [-11.5, 4.61, 34.99], [-10.36, 3.38, 33.87], [-12.95, 4.67, 33.39], [-14.11, 3.16, 32.51], [-9.22, 4.78, 31.34], [-8.81, 4.74, 43.57], [-8.96, 3.39, 42.23], [-5.12, 4.74, 41.36], [-7.54, 3.39, 41.03], [-6.51, 4.74, 39.84], [-5.43, 3.38, 38.83], [-7.93, 4.74, 38.57], [-8.98, 3.39, 37.46], [-5.06, 4.73, 36.37], [-7.58, 3.36, 36.15], [-6.53, 4.62, 35.04], [-5.43, 3.44, 33.86], [-7.93, 4.69, 33.55], [-8.97, 3.21, 32.57], [-3.65, 4.88, 31.33]], "relaxed_positions_A": [[-11.96, 4.52, 6.83], [-10.47, 2.79, 7.78], [-11.96, 0.96, 8.49], [-10.46, 3.65, 9.96], [-11.96, 0.01, 10.77], [-10.46, 1.77, 11.6], [-11.97, 4.5, 13.03], [-10.47, 2.71, 13.86], [-11.97, 0.93, 14.68], [-10.47, 3.64, 16.13], [-11.97, 0.0, 16.95], [-10.47, 1.79, 17.78], [-11.97, 4.5, 19.22], [-10.47, 2.71, 20.05], [-11.97, 0.93, 20.88], [-10.47, 3.64, 22.32], [-11.97, 0.0, 23.15], [-10.47, 1.79, 23.97], [-11.97, 4.46, 25.37], [-10.49, 2.7, 26.23], [-11.98, 0.91, 26.99], [-10.5, 3.75, 28.41], [-11.99, 0.07, 29.19], [-10.49, 1.79, 29.89], [-8.97, 4.52, 6.83], [-7.48, 2.79, 7.78], [-8.97, 0.96, 8.49], [-7.47, 3.65, 9.96], [-8.97, 0.01, 10.77], [-7.47, 1.77, 11.6], [-8.98, 4.5, 13.03], [-7.48, 2.71, 13.86], [-8.98, 0.93, 14.68], [-7.48, 3.64, 16.13], [-8.98, 0.0, 16.95], [-7.48, 1.79, 17.78], [-8.98, 4.5, 19.22], [-7.48, 2.71, 20.05], [-8.98, 0.93, 20.88], [-7.48, 3.64, 22.32], [-8.98, 0.0, 23.15], [-7.48, 1.79, 23.97], [-8.98, 4.48, 25.39], [-7.52, 2.7, 26.22], [-8.98, 0.9, 27.03], [-7.59, 3.63, 28.49], [-9.07, 0.04, 29.25], [-7.61, 1.89, 30.23], [-5.98, 4.52, 6.83], [-4.49, 2.79, 7.78], [-5.98, 0.96, 8.49], [-4.48, 3.65, 9.96], [-5.98, 0.01, 10.77], [-4.48, 1.77, 11.6], [-5.98, 4.5, 13.03], [-4.49, 2.71, 13.86], [-5.98, 0.93, 14.68], [-4.49, 3.64, 16.13], [-5.98, 0.0, 16.95], [-4.49, 1.79, 17.78], [-5.98, 4.5, 19.22], [-4.49, 2.71, 20.05], [-5.98, 0.93, 20.88], [-4.49, 3.64, 22.32], [-5.98, 0.0, 23.15], [-4.49, 1.79, 23.97], [-5.99, 4.46, 25.39], [-4.48, 2.72, 26.27], [-6.04, 0.91, 27.01], [-4.56, 3.88, 28.48], [-6.33, 0.09, 29.17], [-4.62, 1.7, 29.67], [-2.99, 4.52, 6.83], [-1.5, 2.79, 7.78], [-2.98, 0.96, 8.49], [-1.49, 3.65, 9.96], [-2.99, 0.01, 10.77], [-1.49, 1.77, 11.6], [-2.99, 4.5, 13.03], [-1.5, 2.71, 13.86], [-2.99, 0.93, 14.68], [-1.5, 3.64, 16.13], [-2.99, 0.0, 16.95], [-1.5, 1.79, 17.78], [-2.99, 4.5, 19.22], [-1.5, 2.71, 20.05], [-2.99, 0.93, 20.88], [-1.5, 3.64, 22.32], [-2.99, 0.0, 23.15], [-1.5, 1.79, 23.97], [-2.98, 4.49, 25.44], [-1.48, 2.71, 26.29], [-2.93, 0.92, 27.12], [-1.42, 3.71, 28.58], [-2.82, 0.06, 29.38], [-1.31, 1.76, 30.13], [-14.96, 4.52, 6.83], [-13.46, 2.79, 7.78], [-14.95, 0.96, 8.49], [-13.46, 3.65, 9.96], [-14.95, 0.01, 10.77], [-13.46, 1.77, 11.6], [0.0, 4.5, 13.03], [-13.46, 2.71, 13.86], [0.0, 0.93, 14.68], [-13.46, 3.64, 16.13], [0.0, 0.0, 16.95], [-13.46, 1.79, 17.78], [0.0, 4.5, 19.22], [-13.46, 2.71, 20.05], [0.0, 0.93, 20.88], [-13.46, 3.64, 22.32], [0.0, 0.0, 23.15], [-13.46, 1.79, 23.97], [-0.0, 4.49, 25.41], [-13.46, 2.71, 26.22], [-14.93, 0.91, 27.08], [-13.44, 3.68, 28.42], [-14.82, 0.05, 29.3], [-13.32, 1.93, 30.13], [-3.77, 1.98, 43.54], [-3.91, 0.63, 42.2], [-0.08, 1.99, 41.33], [-2.49, 0.63, 41.01], [-1.46, 1.98, 39.82], [-0.38, 0.62, 38.81], [-2.88, 1.98, 38.54], [-3.93, 0.63, 37.44], [0.01, 2.0, 36.42], [-2.42, 0.63, 36.1], [-1.39, 2.13, 35.13], [-0.44, 0.63, 34.12], [-2.86, 1.99, 33.81], [-3.89, 0.72, 32.78], [-0.7, 1.96, 31.86], [-13.74, 1.98, 43.54], [-13.88, 0.63, 42.2], [-10.05, 1.99, 41.33], [-12.46, 0.63, 41.01], [-11.43, 1.98, 39.82], [-10.35, 0.62, 38.81], [-12.85, 1.98, 38.54], [-13.9, 0.63, 37.44], [-10.0, 2.0, 36.36], [-12.45, 0.61, 35.99], [-11.4, 2.1, 35.01], [-10.41, 0.61, 33.99], [-12.84, 1.9, 33.56], [-14.15, 0.64, 32.75], [-10.38, 1.96, 31.67], [-8.75, 1.98, 43.54], [-8.9, 0.63, 42.2], [-5.06, 1.99, 41.33], [-7.48, 0.63, 41.01], [-6.44, 1.98, 39.82], [-5.37, 0.62, 38.81], [-7.87, 1.98, 38.54], [-8.92, 0.63, 37.44], [-4.97, 2.0, 36.35], [-7.42, 0.6, 36.01], [-6.39, 2.1, 35.03], [-5.39, 0.64, 33.91], [-7.83, 1.91, 33.63], [-9.05, 0.66, 32.73], [-4.9, 1.97, 31.45], [-3.77, 4.7, 43.54], [-3.91, 3.34, 42.2], [-0.08, 4.7, 41.33], [-2.49, 3.34, 41.01], [-1.46, 4.69, 39.82], [-0.38, 3.34, 38.81], [-2.88, 4.7, 38.54], [-3.93, 3.34, 37.44], [-0.01, 4.68, 36.42], [-2.51, 3.35, 36.2], [-1.43, 4.56, 35.09], [-0.29, 3.37, 33.98], [-2.85, 4.68, 33.71], [-3.82, 3.23, 32.68], [-14.64, 4.73, 31.44], [-13.74, 4.7, 43.54], [-13.88, 3.34, 42.2], [-10.05, 4.7, 41.33], [-12.46, 3.34, 41.01], [-11.43, 4.69, 39.82], [-10.35, 3.34, 38.81], [-12.85, 4.7, 38.54], [-13.9, 3.34, 37.44], [-10.01, 4.67, 36.36], [-12.54, 3.33, 36.08], [-11.45, 4.54, 34.96], [-10.27, 3.34, 33.87], [-12.87, 4.6, 33.44], [-14.0, 3.05, 32.5], [-9.31, 4.74, 31.36], [-8.75, 4.7, 43.54], [-8.9, 3.34, 42.2], [-5.06, 4.7, 41.33], [-7.48, 3.34, 41.01], [-6.44, 4.69, 39.82], [-5.37, 3.34, 38.81], [-7.87, 4.7, 38.54], [-8.92, 3.34, 37.44], [-4.98, 4.68, 36.34], [-7.52, 3.33, 36.1], [-6.44, 4.55, 34.97], [-5.32, 3.32, 33.82], [-7.84, 4.61, 33.51], [-8.89, 3.09, 32.53], [-3.73, 4.75, 31.37]], "largest_force_eV_per_A": 0.04}, "notes_on_the_results": {"warnings": ["The Fermi level has reached r²SCAN's own conduction band, whose carriers hold it back, so the barriers are less sure. The edges are read just behind the relaxed atoms.", "A negative barrier's size isn't reliable, since the edges were corrected after the charge had settled, and the k-mesh misses the band's extremum. It means that there is little or no barrier, and that the other is about the gap.", "The joined cell has rearranged, moving an atom of O in MoO₂ by 1.3 Å, and another search could end elsewhere."]}, "run_times": ["structure search with the learned potential PET-MAD and D3 (210 atoms): 430 s on 16 vCPUs (AMD EPYC).", "r²SCAN+rVV10 potentials and edges of a bulk crystal in our DFT code (6 atoms): 9 s on 16 vCPUs (AMD EPYC).", "HSE06 band edges of a bulk crystal in our DFT code (6 atoms): 8 s on 16 vCPUs (AMD EPYC).", "r²SCAN+rVV10 relaxation of a slab in our DFT code, 4 runs (90 to 210 atoms): 757 to 3,804 s each on 16 vCPUs (Intel Xeon).", "r²SCAN+rVV10 single point of a slab in our DFT code, 3 runs (90 to 210 atoms): 77 to 539 s each on 16 vCPUs (AMD EPYC, Intel Xeon)."]}